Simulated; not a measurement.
{"material": "P6₃mc ZnO(10-10) on Cmcm KCuO₂(110)", "family": "junctions of semiconductors and insulators", "design": {"substrate": "KCuO2", "film": "ZnO", "fit": 1}, "method": "One abrupt interface between two stoichiometric slabs in vacuum, at 0 K, with the film strained to the substrate. Each crystal was relaxed beforehand in r²SCAN+rVV10 in VASP. The learned potential PET-MAD ranked its faces and endings, and with D3 chose the arrangement, and but for a ferromagnet set the film's thinning and inner displacements and each slab's far face, which DFT holds as they are. r²SCAN+rVV10 in our DFT code (PAW, 480 eV, dipole correction) relaxed up to 6 Å on each side of the interface, and the same atoms of each slab alone, for up to three pairs of endings. The values are those of the pair with the highest work of separation less what its two cuts cost in the potential. Band edges are those of the unstrained bulk crystals in HSE06, plus any spin–orbit shift from r²SCAN in VASP, lined up by the atoms' potentials in each slab's middle, and followed to the interface along any field there.", "check_against_measurements": {"summary": "The valence offsets were compared with published measurements on 103 pairs, whatever face was measured, and the conduction offsets on 40, many of them derived from measured gaps. They were 0.91 and 0.93 eV off (root mean square). Half of the valence offsets were within 0.38 eV, but 19 missed by over 1 eV, and the worst by 3.9 eV. Sorted afterwards, those with a face that is said to be made neutral by a partly filled plane, or with a warning of a field, did no better than predicting no change, and those with a gap of over 6 eV were about 1.2 eV off. The work and the dipole are unchecked. About a fifth of the library was added after this comparison: most of its magnets, ordered alloys and semimetals, every crystal of over 24 atoms, and those with Pr, Nd or a noble gas.", "properties": {"valence offset": {"bar": "missed, with a mean error in a change of 0.92 eV, against a bar of 0.35 and 1.76 for predicting no change", "least_change_taken_as_resolved": "0.95 eV"}, "conduction offset": {"bar": "missed, with a mean error in a change of 0.70 eV, against a bar of 0.35 and 1.42 for predicting no change", "least_change_taken_as_resolved": "0.95 eV"}}}, "known_limit": "Our DFT code often warns that a k-mesh, which is shifted off Γ, lacks the crystal's symmetry. For 107 bulk crystals with that warning, the HSE06 gaps were within 0.1 eV of VASP's. Its effect on the slabs is untested.", "warnings": ["Nothing tests whether the two crystals would react, or whether this interface could be grown. Other faces, endings or oxygen contents can give very different values."], "caution": "Some of these results are doubtful; see the notes after them.", "substrate": {"formula": "KCuO2", "space_group": "Cmcm", "lattice_lengths_A": [4.301, 11.591, 5.406], "face": "(110)", "cells_in_the_ending": 1, "outer_planes_before_relaxing": "K, O₂ at 0.8 Å, Cu₂ at 1.2 Å, O₂ at 1.6 Å", "hse06_gap_eV": 2.94, "spin_orbit_coupling_included": true, "bare_ionisation_energy_eV": 5.12, "bare_electron_affinity_eV": 2.18}, "film": {"formula": "ZnO", "space_group": "P6_3mc", "lattice_lengths_A": [3.232, 3.232, 5.202], "face": "(10-10)", "cells_in_the_ending": 1, "outer_planes_before_relaxing": "ZnO, ZnO at 0.9 Å, ZnO at 2.8 Å", "hse06_gap_eV": 2.52, "spin_orbit_coupling_included": true, "bare_ionisation_energy_eV": 7.23, "bare_electron_affinity_eV": 4.71}, "fit": "2 cells of ZnO(10-10) on 1 of KCuO₂(110), with [0001] along [001], in 33.4 Å² and 112 atoms; the film is strained by +3.9% and −4.4% in the plane and +0.5% along its normal", "values": {"valence_offset_eV": 1.17, "conduction_offset_eV": 0.75, "work_of_separation_J_per_m2": 0.91, "shortest_distance_across_A": 2.12, "interface_dipole_eV": 3.28, "alignment": "staggered (type II), with the lower conduction edge in KCuO₂ and the higher valence edge in ZnO"}, "standard_errors": {}, "definitions": {"valence_offset_eV": "The film's valence edge less the substrate's.", "conduction_offset_eV": "The film's conduction edge less the substrate's.", "work_of_separation_J_per_m2": "The energy to part the interface into two relaxed slabs, with the film still strained.", "shortest_distance_across_A": "The shortest distance between an atom of the substrate and one of the film.", "interface_dipole_eV": "How far joining raises the film's levels against the substrate's, from where a common vacuum level puts them."}, "search": ["the learned potential PET-MAD, with D3's dispersion, relaxed 32 placings, and has a work of separation of 0.99 J/m² for this one", "KCuO₂ ends, before relaxing and in one cell of its face, in K, O₂ at 0.8 Å, Cu₂ at 1.2 Å, O₂ at 1.6 Å", "ZnO ends, before relaxing and in one cell of its face, in ZnO, ZnO at 0.9 Å, ZnO at 2.8 Å"], "other_endings": [], "bonding": "shortest distance across 2.12 Å (Zn–O, the film's atom first); contacts within 1.17 times their covalent radii and 0.7 Å of both atoms' shortest: Zn–O 6.0 per nm² at 2.12–2.14 Å, O–K 9.0 per nm² at 2.62–2.85 Å, Zn–K 3.0 per nm² at 2.81 Å", "structure": {"cell_A": [[5.406, 0.0, 0.0], [0.0, 6.181, 0.0], [0.0, 0.0, 60.48]], "symbols": "K O O Cu Cu O O K K O O Cu Cu O O K K O O Cu Cu O O K K O O Cu Cu O O K K O O Cu Cu O O K K O O Cu Cu O O K Zn O Zn O Zn O Zn O Zn O Zn O Zn O Zn O Zn O Zn O Zn O Zn O Zn O Zn O Zn O Zn O Zn O Zn O Zn O Zn O Zn O Zn O Zn O Zn O Zn O Zn O Zn O Zn O Zn O Zn O Zn O Zn O", "substrate_atoms": 48, "positions_from_the_learned_potential_A": [[4.06, 0.86, 7.87], [2.69, 5.05, 8.77], [0.02, 5.05, 8.76], [4.06, 3.89, 9.01], [1.35, 3.85, 9.01], [2.72, 2.69, 9.3], [5.4, 2.68, 9.3], [1.35, 0.64, 10.32], [4.06, 2.69, 11.89], [2.68, 0.6, 12.74], [0.03, 0.6, 12.74], [4.05, 5.66, 13.16], [1.35, 5.6, 13.18], [2.73, 4.48, 13.59], [5.38, 4.48, 13.59], [1.35, 2.37, 14.38], [4.05, 4.21, 15.99], [2.68, 2.09, 16.78], [0.03, 2.09, 16.78], [4.05, 0.97, 17.19], [1.35, 0.92, 17.21], [2.73, 5.98, 17.63], [5.38, 5.98, 17.63], [1.35, 3.86, 18.41], [4.05, 5.7, 20.02], [2.68, 3.59, 20.81], [0.03, 3.59, 20.81], [4.05, 2.47, 21.22], [1.35, 2.41, 21.24], [2.73, 1.29, 21.66], [5.38, 1.29, 21.66], [1.35, 5.36, 22.44], [4.05, 1.02, 24.05], [2.68, 5.08, 24.84], [0.03, 5.08, 24.84], [4.05, 3.96, 25.26], [1.35, 3.91, 25.28], [2.73, 2.8, 25.69], [5.38, 2.82, 25.76], [1.39, 0.68, 26.48], [3.72, 3.28, 28.2], [1.98, 1.39, 29.07], [4.67, 1.43, 29.95], [3.3, 0.22, 29.51], [0.63, 0.23, 29.54], [1.97, 5.27, 29.0], [4.66, 5.19, 29.92], [1.1, 3.34, 30.33], [1.49, 1.79, 52.25], [5.11, 1.79, 52.61], [4.4, 3.33, 51.75], [2.43, 3.34, 51.62], [1.69, 3.33, 49.74], [5.14, 3.33, 49.83], [4.43, 1.79, 48.86], [2.45, 1.79, 48.82], [1.71, 1.78, 47.0], [5.14, 1.79, 47.01], [4.41, 3.33, 46.02], [2.43, 3.33, 46.02], [1.71, 3.33, 44.18], [5.14, 3.33, 44.19], [4.41, 1.78, 43.21], [2.43, 1.79, 43.2], [1.71, 1.78, 41.37], [5.14, 1.79, 41.38], [4.41, 3.33, 40.4], [2.43, 3.33, 40.39], [1.71, 3.33, 38.56], [5.14, 3.33, 38.56], [4.41, 1.78, 37.58], [2.43, 1.79, 37.57], [1.69, 1.77, 35.75], [5.12, 1.79, 35.74], [4.37, 0.24, 34.76], [2.41, 0.24, 34.78], [1.72, 3.34, 33.07], [5.11, 3.34, 32.84], [4.27, 1.75, 31.99], [2.38, 1.82, 32.09], [1.49, 4.88, 52.25], [5.11, 4.88, 52.61], [4.4, 0.24, 51.75], [2.43, 0.25, 51.62], [1.69, 0.24, 49.74], [5.14, 0.24, 49.83], [4.43, 4.88, 48.86], [2.45, 4.88, 48.82], [1.71, 4.88, 47.0], [5.14, 4.88, 47.01], [4.41, 0.24, 46.02], [2.43, 0.24, 46.02], [1.71, 0.24, 44.18], [5.14, 0.24, 44.19], [4.41, 4.87, 43.21], [2.43, 4.88, 43.2], [1.71, 4.88, 41.37], [5.14, 4.88, 41.38], [4.41, 0.24, 40.4], [2.43, 0.24, 40.39], [1.71, 0.24, 38.56], [5.14, 0.24, 38.56], [4.41, 4.87, 37.58], [2.43, 4.88, 37.57], [1.69, 4.9, 35.75], [5.12, 4.88, 35.74], [4.42, 3.33, 34.72], [2.45, 3.34, 34.87], [1.67, 0.25, 32.9], [5.1, 0.24, 32.93], [4.27, 4.91, 31.98], [2.37, 4.86, 32.07]], "relaxed_positions_A": [[4.06, 0.86, 7.87], [2.69, 5.05, 8.77], [0.02, 5.05, 8.76], [4.06, 3.89, 9.01], [1.35, 3.85, 9.01], [2.72, 2.69, 9.3], [5.4, 2.68, 9.3], [1.35, 0.64, 10.32], [4.06, 2.69, 11.89], [2.68, 0.6, 12.74], [0.03, 0.6, 12.74], [4.05, 5.66, 13.16], [1.35, 5.6, 13.18], [2.73, 4.48, 13.59], [5.38, 4.48, 13.59], [1.35, 2.37, 14.38], [4.05, 4.21, 15.99], [2.68, 2.09, 16.78], [0.03, 2.09, 16.78], [4.05, 0.97, 17.19], [1.35, 0.92, 17.21], [2.73, 5.98, 17.63], [5.38, 5.98, 17.63], [1.35, 3.86, 18.41], [4.05, 5.7, 20.02], [2.68, 3.59, 20.81], [0.03, 3.59, 20.81], [4.05, 2.47, 21.22], [1.35, 2.41, 21.24], [2.73, 1.29, 21.66], [5.38, 1.29, 21.66], [1.35, 5.36, 22.44], [4.05, 1.02, 24.05], [2.68, 5.08, 24.84], [0.03, 5.08, 24.84], [4.05, 3.96, 25.26], [1.35, 3.91, 25.28], [2.73, 2.8, 25.68], [5.38, 2.81, 25.73], [1.4, 0.68, 26.49], [3.7, 3.26, 28.23], [1.96, 1.37, 29.05], [4.65, 1.4, 29.95], [3.28, 0.2, 29.51], [0.61, 0.2, 29.53], [1.96, 5.25, 28.96], [4.65, 5.18, 29.91], [1.08, 3.32, 30.33], [1.5, 1.8, 52.25], [5.12, 1.79, 52.6], [4.41, 3.34, 51.75], [2.44, 3.34, 51.61], [1.7, 3.34, 49.74], [5.15, 3.33, 49.83], [4.44, 1.79, 48.85], [2.46, 1.79, 48.81], [1.72, 1.79, 46.99], [5.14, 1.79, 47.0], [4.42, 3.33, 46.02], [2.44, 3.33, 46.01], [1.72, 3.33, 44.18], [5.14, 3.33, 44.19], [4.42, 1.79, 43.21], [2.44, 1.79, 43.2], [1.72, 1.79, 41.37], [5.14, 1.79, 41.37], [4.42, 3.33, 40.39], [2.44, 3.33, 40.38], [1.72, 3.33, 38.55], [5.14, 3.33, 38.56], [4.42, 1.79, 37.58], [2.44, 1.79, 37.57], [1.7, 1.77, 35.75], [5.13, 1.79, 35.73], [4.38, 0.24, 34.77], [2.41, 0.24, 34.77], [1.73, 3.34, 33.07], [5.12, 3.33, 32.82], [4.26, 1.74, 32.01], [2.37, 1.82, 32.06], [1.5, 4.89, 52.25], [5.12, 4.88, 52.6], [4.41, 0.25, 51.75], [2.44, 0.25, 51.61], [1.7, 0.25, 49.74], [5.15, 0.24, 49.83], [4.44, 4.88, 48.85], [2.46, 4.88, 48.81], [1.72, 4.88, 46.99], [5.14, 4.88, 47.0], [4.42, 0.24, 46.02], [2.44, 0.24, 46.01], [1.72, 0.24, 44.18], [5.14, 0.24, 44.19], [4.42, 4.88, 43.21], [2.44, 4.88, 43.2], [1.72, 4.88, 41.37], [5.14, 4.88, 41.37], [4.42, 0.24, 40.39], [2.44, 0.24, 40.38], [1.72, 0.24, 38.55], [5.14, 0.24, 38.56], [4.42, 4.88, 37.58], [2.44, 4.88, 37.57], [1.7, 4.9, 35.76], [5.13, 4.87, 35.73], [4.43, 3.33, 34.72], [2.46, 3.34, 34.86], [1.67, 0.25, 32.9], [5.09, 0.23, 32.92], [4.26, 4.91, 32.0], [2.36, 4.86, 32.04]], "largest_force_eV_per_A": 0.012}, "notes_on_the_results": {"warnings": ["The slab of ZnO carries a field, by which its levels are put 0.18 eV higher at the interface than in its middle. The values are less sure for that.", "The interface has rearranged, moving an atom of O in KCuO₂ by 1.7 Å. The work includes that, and another search could end elsewhere."]}, "run_times": ["structure search with the learned potential PET-MAD and D3 (112 atoms): 207 s on 16 vCPUs (AMD EPYC).", "r²SCAN+rVV10 potentials and edges of a bulk crystal in our DFT code, 2 runs (4 to 8 atoms): 4 to 5 s each on 16 vCPUs (AMD EPYC).", "HSE06 band edges of a bulk crystal in our DFT code, 2 runs (4 to 8 atoms): 12 to 13 s each on 16 vCPUs (AMD EPYC, Intel Xeon).", "r²SCAN+rVV10 relaxation of a slab in our DFT code, 3 runs (48 to 112 atoms): 35 to 446 s each on 16 vCPUs (AMD EPYC).", "r²SCAN+rVV10 single point of a slab in our DFT code, 3 runs (48 to 112 atoms): 26 to 170 s each on 16 vCPUs (AMD EPYC, Intel Xeon)."]}